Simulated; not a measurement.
{"formula": "Y2TiMoO8", "space_group": "I-4", "property": "band gap", "method": {"name": "HSE06, without phonons or spin–orbit coupling, but for the values that name the coupling", "program": "dft", "known_error": "In our tests on 25 oxides of early transition metals to which it gave 2 to 4 eV, HSE06 missed the measured gap, mostly an edge of absorption, by 0.4 eV on average, and was usually too wide."}, "notes": ["Coordinates of k are in the reciprocal axes of the conventional cell."], "structure": {"cell": {"a": 5.138, "c": 11.02}, "sites": [["Y", "2a", 0, 0, 0], ["Y", "2c", 0, 0.5, 0.25], ["Ti", "2b", 0, 0, 0.5], ["Mo", "2d", 0, 0.5, 0.75], ["O", "8g", 0.1613, 0.2517, 0.834], ["O", "8g", 0.1695, 0.7467, 0.4114]], "relaxed_in": "r²SCAN", "starting_structure": "a guess, made by putting other elements into another crystal's structure, and relaxing or resizing it with learned potentials"}, "values": {"band_gap_eV": 3.82, "gap_type": "indirect", "valence_top_at": "zone-boundary point k = (0, 0, 1)", "conduction_bottom_at": "zone-boundary point k = (0.5, 0.5, 0)", "least_direct_gap_eV": 3.89, "least_direct_gap_at": "zone-boundary point k = (0, 0, 1)", "band_gap_with_spin_orbit_eV": 3.82}, "ground_state": {"method": "r²SCAN", "program": "dft", "energy_above_hull_meV_per_atom": 0, "band_gap_eV": 2.77, "magnetic_order": "none"}, "notes_on_the_results": {"notes": ["Spin–orbit coupling doesn't change the gap in r²SCAN on this structure, and so is taken not to change HSE06's."]}, "run_times": {"this_property": ["HSE06 single point with band energies (12 atoms, 75 k-points, bands at 5 k-points): 33 s on 16 vCPUs (AMD EPYC).", "r²SCAN+SOC single point with band energies (12 atoms, 75 k-points, with a search for the band edges over many further k-points): 29 s on 16 vCPUs (AMD EPYC).", "Together these used 17 vCPU-minutes.", "Of these, the runs added for a study of the band edges with spin–orbit coupling (methods run: r²SCAN+SOC) used 7.7 vCPU-minutes.", "A calculation may also rest on runs that weren't added for it."]}}